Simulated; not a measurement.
{"property": "segregation of a dopant, solute or vacancy to a planar fault", "host": "InP", "host_structure": "zinc-blende", "fault": "intrinsic stacking fault on (1 1 1)", "guest": "Tl on a site of In, neutral", "series": ["Guests on sites of In at the intrinsic stacking fault on (1 1 1) in zinc-blende InP"], "definition": "A segregation energy is that of the cell with the guest at a site, less that with it at the reference, 13.3 Å from the fault's middle. A negative one means that the fault binds the guest. The record is for this charge alone, which needn't be the stable one.", "method": "r²SCAN in VASP 6.6.1, with plane waves and PAW, in a fixed periodic cell of 192 sites, in which the faults lie 27 Å apart and the guest 14.6 Å from its images. The learned potential PET-MAD, which knows no charge, relaxed 20 starts, with the guest or its neighbours pushed off each site. r²SCAN relaxed every atom, from each ideal site, shaken and without symmetry. It took the PAW files P, In and Tl_d, and our own optimiser moved the atoms. Any Bader charges are critic2's, on VASP's grid, and any moments are within the PAW spheres. The plane waves had a cutoff of 350 eV, with Gaussian smearing of 0.01 eV, and energies are taken to zero width. The k-mesh was 2×2×1, shifted off Γ. Each final structure was run with and without spin, unless it had closed shells and a gap of over 0.4 eV, and the lower state kept. HSE06 and PBEsol repeated the main sites as single points on r²SCAN's structures, at 350 and 350 eV. The structures were scaled by 0.998 for PBEsol, which brings the pure host to that functional's own volume. HSE06 began from r²SCAN's spin, at the one k-point (¼, ¼, ¼) and with a coarser grid for the orbitals, and its energies add r²SCAN's change from those to its own mesh and grid. There is no spin–orbit coupling, and no vibration or temperature. Neighbours are listed out to 3.14 Å, or to 1.22 times the nearest one's distance if that is more. The clean fault's and the perfect crystal's values are from smaller cells, with their own meshes and cutoffs.", "known_errors": "No segregation energy has been checked against a measurement. Wider or longer cells moved ten guests' energies by 0.003 eV (3%) on average, and at most by 0.019. A search with about three times the starts, and harder shakes, changed one of 32 cases drawn at random by over 0.01 eV: an interstitial H, by 0.08. None of those guests had a lone pair. Any checks and tests that are quoted were made in another program, our DFT code, on like cells. On 33 cases in semiconductors, the two programs' segregation energies differed on average by 0.005 eV (2%) in r²SCAN and 0.004 (2%) in HSE06, and at most by 0.04 of 1.5 eV.", "segregation_energy_on_the_site_nearest_the_fault's_middle_eV": {"r2SCAN": 0.008, "HSE06": 0.008, "PBEsol": 0.01}, "agreement": "Every method is within 0.01 of zero.", "lowest_site_near_the_fault": {"height_ang": -3.01, "segregation_energy_eV": {"r2SCAN": 0.0, "HSE06": 0.0, "PBEsol": 0.001}}, "sites": [{"height_ang": 0.43, "segregation_energy_eV": {"r2SCAN": 0.008, "HSE06": 0.008, "PBEsol": 0.01}, "r2SCAN": {"without_the_guest": {"stacking": "hexagonal", "neighbours_ang": "3 P at 2.576, 1 P at 2.581"}, "neighbours_ang": "4 P at 2.608", "move_off_the_site_ang": 0.01, "bader_charge_e": 0.6, "gap_on_a_mesh_that_misses_the_band_edges_eV": 1.8}}, {"height_ang": -3.01, "segregation_energy_eV": {"r2SCAN": 0.0, "HSE06": 0.0, "PBEsol": 0.001}, "r2SCAN": {"without_the_guest": {"stacking": "hexagonal", "neighbours_ang": "3 P at 2.576, 1 P at 2.581"}, "neighbours_ang": "4 P at 2.608", "move_off_the_site_ang": 0.01, "bader_charge_e": 0.5, "gap_on_a_mesh_that_misses_the_band_edges_eV": 1.79}}, {"height_ang": 3.87, "segregation_energy_eV": {"r2SCAN": 0.009}, "r2SCAN": {"without_the_guest": {"stacking": "cubic", "neighbours_ang": "4 P at 2.574"}, "neighbours_ang": "4 P at 2.605", "move_off_the_site_ang": 0.01, "bader_charge_e": 0.6, "gap_on_a_mesh_that_misses_the_band_edges_eV": 1.8}}, {"height_ang": 10.73, "segregation_energy_eV": {"r2SCAN": 0.0}, "r2SCAN": {"without_the_guest": {"stacking": "cubic", "neighbours_ang": "4 P at 2.575"}, "neighbours_ang": "3 P at 2.605, 1 P at 2.610", "move_off_the_site_ang": 0.01, "bader_charge_e": 0.5, "gap_on_a_mesh_that_misses_the_band_edges_eV": 1.79}}, {"height_ang": -13.32, "role": "the reference", "stands_at_eV": 0.0, "r2SCAN": {"without_the_guest": {"stacking": "cubic", "neighbours_ang": "4 P at 2.575"}, "neighbours_ang": "4 P at 2.606", "move_off_the_site_ang": 0.0, "bader_charge_e": 0.5, "gap_on_a_mesh_that_misses_the_band_edges_eV": 1.78}}], "change_in_the_fault's_energy_for_each_percent_of_those_sites_mJ_per_m2": {"about": "It's an estimate for dilute guests spread at random, with no segregation. One part sums the energies on the 3 atomic planes of In nearest the fault, and is uncertain by about 0.2, from the reference alone. The other is from the fault's own stress, as each per cent changes the lattice by +0.013%, taken as alike along all axes.", "r2SCAN": 0.2, "its_parts": {"from_the_sites": 0.2, "from_the_lattice": 0.0}}, "relaxation_volume_at_the_reference_from_the_cell's_pressure_r2SCAN_ang3": 2.1, "clean_fault_r2SCAN": {"energy_mJ_per_m2": 17.8, "expansion_along_the_normal_ang": 0.016, "volume_for_each_site_ang3": 26.3}, "perfect_crystal_r2SCAN": {"space_group": "F-43m (216)", "unstrained_cell_to_which_the_indices_refer": {"a_ang": 5.946, "b_ang": 5.946, "c_ang": 5.946, "alpha": 90.0, "beta": 90.0, "gamma": 90.0}, "bulk_modulus_at_fixed_shape_and_sites_GPa": 70, "unstrained_gap_on_its_own_denser_mesh_eV": 0.94}, "structures_r2SCAN": {"about": "The atoms are those nearest the guest, in Å from it, with z along the fault's normal.", "cell_ang": [[12.614, -7.283, 0.0], [0.0, 14.566, 0.0], [0.0, 0.0, 27.482]], "at_a_height_of_0.43_ang": ["Tl 0.000 0.000 0.000", "P -2.124 -1.228 -0.883", "P 0.003 -0.002 2.608", "P 0.001 2.453 -0.884", "P 2.125 -1.228 -0.883", "In -2.106 -1.220 3.432", "In 0.004 2.435 3.432", "In -4.210 -0.002 -0.013", "In -2.104 3.646 -0.013", "In 2.107 3.646 -0.013", "In 2.114 -1.220 3.432", "In 4.212 -0.002 -0.013", "In -2.105 -3.648 -0.013", "In 2.108 -3.648 -0.013", "In 0.000 2.430 -3.462", "In 2.106 -1.216 -3.461", "In -2.105 -1.217 -3.462", "P 0.000 -0.001 -4.314"], "at_the_reference": ["Tl 0.000 0.000 0.000", "P 2.127 1.228 -0.868", "P 0.000 -2.456 -0.869", "P -2.128 1.229 -0.868", "P 0.000 0.000 2.607", "In 2.106 3.648 0.001", "In -2.106 -3.648 0.001", "In 2.107 -3.648 0.000", "In -4.212 0.000 0.001", "In 2.107 1.216 -3.440", "In 4.213 0.000 0.001", "In -2.106 1.216 -3.440", "In -2.106 3.649 0.001", "In -2.107 -1.217 3.440", "In 2.107 -1.216 3.440", "In 0.000 -2.432 -3.441", "In 0.000 2.433 3.440"]}, "run_times": ["r²SCAN relaxation of the perfect crystal, in VASP (2 atoms): 128 s on 16 vCPUs (AMD EPYC).", "r²SCAN relaxation of a fault, with single points of it and of the perfect crystal, in VASP (16 atoms): 157 s on 32 vCPUs (AMD EPYC).", "a search of a guest's sites and forms on the learned potential PET-MAD (192 atoms): 59 s on 16 vCPUs (Intel Xeon).", "r²SCAN runs of the wide cell without a guest, in VASP, 2 runs (192 atoms): 1,384 to 2,124 s each on 32 vCPUs (AMD EPYC).", "r²SCAN relaxation and single point of a guest at one site, in VASP, 5 runs (192 atoms): 1,353 to 1,734 s each on 32 vCPUs (AMD EPYC).", "HSE06 single points on r²SCAN's structures, in VASP, 3 runs (192 atoms): 2,590 to 3,294 s each on 32 vCPUs (AMD EPYC, Intel Xeon).", "PBEsol search for the perfect crystal's volume, in VASP (2 atoms): 20 s on 16 vCPUs (AMD EPYC).", "PBEsol single points on r²SCAN's structures, in VASP, 3 runs (192 atoms): 225 to 267 s each on 32 vCPUs (AMD EPYC)."]}